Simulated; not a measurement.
{"film": "amorphous In–Zn oxide (In:Zn = 1:3)", "defect": "one added O", "series": "Added O atoms in amorphous In–Zn oxide (In:Zn = 1:3), from site to site", "method": "Plane-wave PAW DFT in our DFT code, at the one k-point (¼, ¼, ¼) and at the film's own fixed lattice. r²SCAN found the structures, with the middle of a smooth cutoff at 330 eV in the searches and then at 540 eV. HSE06, DD-PBE0 and HISS are single points at those structures, at 510 eV. DD-PBE0 has 1/ε∞ = 0.252 of exact exchange, by the film's calculated ε∞, and HISS is a double range-separated hybrid. An even number of electrons was relaxed without spin, and then tested for a lower magnetic state in r²SCAN, but in the hybrids only at a peroxide's saddles with a narrow gap. \"HSE06, relaxed\" is no single point, but has each structure converged again in HSE06. At each charge DFT relaxed starting structures about the site. Where a first round of those gave a form of the wanted sort, with an even number of electrons, a learned potential proposed more. The lowest form of that sort was taken, which needn't be the lowest in the cell. Where hops were searched, it then settled, step by step, into any lower minimum that it reaches with its charge kept, either over less than 0.2 eV or, if that minimum is no hop away, by a way no higher than its lowest hop. The film wasn't annealed about it. At −2 the added O is an oxide ion like the rest, and is taken to be the one that is left over when all O are matched to the perfect film's sites by the least movement. At 0 two O are bonded, as a peroxide. The first starts lay within about 3.5 Å of the chosen O, and were followed wherever they relaxed to. The charge −1, which has one hole within 4.2 Å of the added O, was searched from their forms. A single hole counts as trapped if two atoms have at least 0.45 of its spin in r²SCAN, by Hirshfeld's moments. r²SCAN tends to spread a hole, and to distort the film too little about it. It may find none where a hybrid would, and the hybrids' single points may bind one too weakly. That, or a missed form, would make the correlation energy U too low. So a hole was also relaxed in HSE06 directly, with the metals pushed back from one O near the defect, and the spin set there. It began from r²SCAN's lowest minimum, or from the form with no hole, and r²SCAN's starts may include its result. In \"HSE06, relaxed\", levels and comparisons between sites take the lower of the two forms, unless that hole went over 4.2 Å away. Where it's over 0.1 eV the lower, those comparisons leave out the other methods' values that involve this charge, as a film's means always do. They leave out those values in every method where HSE06's hole didn't stay at the defect, and r²SCAN's lies over 0.2 eV above one that spread or went elsewhere. A hop moves the defect by over 1.5 Å, or changes which anions are bonded to each other. It keeps its charge all the way, and in r²SCAN has a barrier back of at least 0.15 eV. Ways on which the charge leaves for a band weren't aimed at, and don't count. An oxide ion often moves by pushing on the next, so any O within 3 Å of it may make that move. But where the spare's own place moves no more than 1.5 Å, it's called a rearrangement, and isn't ranked among the ion's hops. A peroxide's paths were searched without spin, so a lower one on which its two holes part would be missed. A hop's barrier is r²SCAN's highest saddle over the start, with no zero-point energy or correction for images. Where it has several, those within 0.1 eV of that one were tested too, and some lower ones, as where its prefactor is large. So was every saddle at which a peroxide's bond is over 1.6 Å long, or shared with a third O, as the hybrids raise those. Its rate adds the waiting time over any of them that lengthens the wait by a quarter or more in some method. An untested one may still be the slowest. A rate is along that one way, and counts no time in any minimum but the start. A hop's end may fall further. A single hop may be undone, so these aren't the activation energies of diffusion. Climbing-image nudged elastic bands (NEBs) ran towards the likeliest neighbouring minima. A saddle was sought at each hump, and any that converged was relaxed down both sides, until saddles, or NEBs with no hump, joined the two ends, or a few rounds had run. The lowest hops found are given, with each sort of end in turn. Rates are from harmonic transition-state theory with quantum modes and no thermal expansion, times Skodje and Truhlar's tunnelling factor for a parabolic barrier. A prefactor is one saddle's rate divided by exp(−barrier/kT), so it includes the zero-point energy, which the barrier leaves out. Every method's rate has r²SCAN's prefactor, in which any other mode within 15 cm⁻¹ of zero counts as 15. The modes are the whole cell's, at the lower cutoff. Structures and charges are r²SCAN's. A way that was still unjoined after a few rounds of NEBs was dropped, unless those put it under every joined hop, in which case more were run. In, Ga and Zn count as bonded to O, F or N within 2.65, 2.35 and 2.5 Å, and to Cl within 0.35 more. Two anions are bonded within 2.1 Å, or 2.3 with Cl. A metal's count of O leaves out an added O₂. Its bond to O is broken or made if it passes that length by 0.15 Å on both sides.", "film's_making": "The film is modelled by 7 cubic, periodic and stoichiometric cells of 153 atoms, with no surface and no hydrogen of their own. A learned potential cooled each from a melt, at 30 K/ps from 1,900 to 700 K, at no pressure. Most compositions were cooled more slowly, but those like this one then tend to crystallise. 3 more of this film's cells were dropped for beginning to crystallise. r²SCAN relaxed the cells to zero pressure, though a cube keeps a shear stress of about 1 GPa, and aged them: it put a vacancy (neutral, and +2) or a proton at each O, or a hydride beside each metal atom, relaxed, undid that and relaxed again, and kept any form that was over 0.04 eV lower with no O–O or metal–metal bond. A wider search can still find lower ones. A sputtered or ALD film isn't made so, and its structure may differ.", "known_errors": "At 14 sites of seven such defects in two compositions, r²SCAN's search was repeated with about twice the starts and paths. Two, of F and Cl in an O's place, found lower starts and hadn't ended. Of the others' 14 lowest barriers, eight stayed within 0.05 eV, and six fell, by 3 to 23%, so a lower hop is often missed. Converged again in cells four times as large, in r²SCAN at the lower cutoff, 13 barriers moved by 0.06 eV (root mean square; 4% of their mean), and one of them by about 20%. Another, which moves 26 atoms, didn't converge there. At the same structures, 94 r²SCAN barriers, none of them O₂'s, differed in VASP by 0.05 eV (root mean square; 4% of their mean), and the oxide ion's by 9%. Against the RPA at the same structures, 131 barriers of F, Cl, N₂ and the oxide ion differed by 8% in r²SCAN, 4% in HSE06, 5% in DD-PBE0 and 14% in HISS (root mean squares, over their mean of 1.3 eV). But 31 of a peroxide were on average 5% under the RPA's in r²SCAN, and 28% over it in HSE06, 33% in DD-PBE0 and 55% in HISS. These defects' prefactors weren't tested, and nor was the harmonic approximation.", "lab_check": "We know of no measured barrier or rate that is surely this defect's, so these values are unchecked.", "cell": {"atoms": "In18 Zn54 O81", "side_Å": 12.39, "film's_density_g/cm³": 6.03}, "site": "cell 3, site 77, an O that was chosen at random, apart from its cell's others", "charges": [{"charge": "−2", "start": {"it_is": "an oxide ion", "its_anions": [{"atom": "O", "its_metals_(and_how_many_O_each_has)": "Zn at 1.98 Å (4 O), Zn at 2.00 Å (4 O), Zn at 2.01 Å (4 O), Zn at 2.01 Å (4 O)", "Bader_charge_e": -1.28}]}, "other_charges'_lowest_forms,_with_electrons_at_the_conduction_edge": {"0": {"away_Å": 5.2, "over_this_start,_with_that_move_but_no_barrier_eV": {"r²SCAN": 1.02, "HSE06": 1.36, "DD-PBE0": 1.98, "HISS": 2.21, "HSE06, relaxed": 1.4}}, "−1": {"away_Å": 0.2, "over_this_start,_with_that_move_but_no_barrier_eV": {"r²SCAN": 0.61, "HSE06": 1.07, "DD-PBE0": 1.39, "HISS": 1.6, "HSE06, relaxed": 1.04}}}, "search": "22 relaxations at neighbouring places, 23 NEBs and 20 saddles, some of which may be the same", "hops": [{"hop": "the spare oxide ion moves on", "the_spare's_place_moves,_whichever_O_takes_it,_by_Å": 4.13, "saddles_on_the_way": 1, "film's_change": {"furthest_move": "O by 1.79 Å", "move_over_0.5_Å": "3 O, 1 Zn and 1 In", "bonds_broken": "2 In–O and 4 Zn–O", "bonds_made": "3 In–O and 4 Zn–O"}, "saddle": {"its_unstable_mode_moves_most": "O", "moving_O's_metals": "Zn at 1.91 Å (4 O), Zn at 1.91 Å (4 O), Zn at 1.93 Å (4 O)", "atoms_within_3.5_Å_of_the_moving_O_xyz": "O 0.00 0.00 0.00; Zn -1.77 0.71 -0.16; Zn 1.14 1.08 -1.09; Zn -0.27 -0.94 1.66; O 2.53 0.98 0.30; O -2.58 -1.17 -0.18; Zn 1.26 -2.35 -1.02; O 1.43 -0.29 2.51; O -0.40 -0.39 -2.93; In 1.51 1.85 1.88; O -1.86 -0.15 2.56; O -1.87 2.49 0.67; O 0.15 2.60 -1.88; O -0.74 -2.83 1.64; O 2.24 -2.47 0.59; O -2.54 1.17 -1.94; Zn -1.71 -2.94 -0.24", "imaginary_wavenumber_cm⁻¹": 111}, "end": {"it_is": "an oxide ion", "its_anions": [{"atom": "O", "its_metals_(and_how_many_O_each_has)": "Zn at 1.93 Å (4 O), Zn at 1.99 Å (5 O), In at 2.16 Å (5 O), In at 2.19 Å (6 O)", "Bader_charge_e": -1.29}]}, "end_over_the_start_eV": {"r²SCAN": -0.23, "HSE06": -0.29, "DD-PBE0": -0.29, "HISS": -0.3, "HSE06, relaxed": -0.3}, "barrier_eV": {"r²SCAN": 0.54, "HSE06": 0.5, "DD-PBE0": 0.5, "HISS": 0.43, "HSE06, relaxed": 0.49}, "barrier's_range_across_methods": {"eV": 0.11, "percent_of_their_mean": 22}, "zero-point_change_eV": 0.02, "rates": {"100 °C": {"prefactor_THz": 11.0, "log10_of_the_rate_per_second": {"r²SCAN": 5.8, "HSE06": 6.3, "DD-PBE0": 6.3, "HISS": 7.2, "HSE06, relaxed": 6.4}, "range_in_decades": 1.5}, "250 °C": {"prefactor_THz": 13.0, "log10_of_the_rate_per_second": {"r²SCAN": 7.9, "HSE06": 8.3, "DD-PBE0": 8.3, "HISS": 9.0, "HSE06, relaxed": 8.4}, "range_in_decades": 1.0}, "400 °C": {"prefactor_THz": 14.0, "log10_of_the_rate_per_second": {"r²SCAN": 9.1, "HSE06": 9.4, "DD-PBE0": 9.4, "HISS": 9.9, "HSE06, relaxed": 9.5}, "range_in_decades": 0.8}}}, {"hop": "the spare oxide ion moves on", "the_spare's_place_moves,_whichever_O_takes_it,_by_Å": 4.17, "saddles_on_the_way": 2, "film's_change": {"furthest_move": "O by 2.07 Å", "move_over_0.5_Å": "6 O and 1 Zn", "bonds_broken": "1 In–O and 10 Zn–O", "bonds_made": "3 In–O and 7 Zn–O"}, "saddle": {"its_unstable_mode_moves_most": "O", "moving_O's_metals": "Zn at 1.85 Å (4 O), Zn at 1.97 Å (5 O), In at 2.13 Å (5 O)", "atoms_within_3.5_Å_of_the_moving_O_xyz": "O 0.00 0.00 0.00; Zn 0.42 -1.40 -1.14; Zn -1.42 0.28 1.34; In 1.78 0.52 1.05; Zn 0.09 2.21 -1.32; O 0.17 1.17 2.33; O 1.39 2.41 0.10; O -1.82 -1.64 1.50; O 2.70 -1.04 -0.18; Zn -0.14 -2.29 1.94; O -1.12 1.18 -2.57; O -1.07 -2.47 -1.61; Zn -2.60 -1.76 -0.50; O -3.18 0.28 -0.16; O 1.38 -1.09 -2.81; Zn 0.59 0.60 -3.28", "imaginary_wavenumber_cm⁻¹": 91}, "end": {"it_is": "an oxide ion", "its_anions": [{"atom": "O", "its_metals_(and_how_many_O_each_has)": "Zn at 2.00 Å (4 O), Zn at 2.06 Å (4 O), In at 2.22 Å (6 O), In at 2.30 Å (6 O)", "Bader_charge_e": -1.3}]}, "end_over_the_start_eV": {"r²SCAN": 0.46, "HSE06": 0.39, "DD-PBE0": 0.39, "HISS": 0.27, "HSE06, relaxed": 0.4}, "barrier_eV": {"r²SCAN": 1.07, "HSE06": 1.02, "DD-PBE0": 1.03, "HISS": 0.94, "HSE06, relaxed": 1.03}, "barrier's_range_across_methods": {"eV": 0.12, "percent_of_their_mean": 12}, "zero-point_change_eV": 0.03, "rates": {"100 °C": {"prefactor_THz": 22.0, "log10_of_the_rate_per_second": {"r²SCAN": -1.1, "HSE06": -0.5, "DD-PBE0": -0.5, "HISS": 0.6, "HSE06, relaxed": -0.5}, "range_in_decades": 1.7}, "250 °C": {"prefactor_THz": 29.0, "log10_of_the_rate_per_second": {"r²SCAN": 3.2, "HSE06": 3.6, "DD-PBE0": 3.6, "HISS": 4.4, "HSE06, relaxed": 3.6}, "range_in_decades": 1.2}, "400 °C": {"prefactor_THz": 32.0, "log10_of_the_rate_per_second": {"r²SCAN": 5.5, "HSE06": 5.8, "DD-PBE0": 5.8, "HISS": 6.4, "HSE06, relaxed": 5.8}, "range_in_decades": 0.9}}}], "barriers_of_the_other_hops_that_were_found,_in_r²SCAN_at_the_lower_cutoff_eV": [1.12, 1.65], "notes": ["r²SCAN's search also met a minimum 0.23 eV under the start, with the defect 4.2 Å away and 5 of the atoms moved by over 0.5 Å."]}, {"charge": "0", "start": {"it_is": "a peroxide ion", "bonds": ["O–O at 1.475 Å"], "its_anions": [{"atom": "O", "its_metals_(and_how_many_O_each_has)": "Zn at 1.98 Å (4 O), In at 2.18 Å (6 O)", "Bader_charge_e": -0.7}, {"atom": "O", "its_metals_(and_how_many_O_each_has)": "Zn at 1.94 Å (4 O), Zn at 2.08 Å (5 O), In at 2.27 Å (5 O)", "Bader_charge_e": -0.73}]}, "other_charges'_lowest_forms,_with_electrons_at_the_conduction_edge": {"−1": {"away_Å": 5.0, "over_this_start,_with_that_move_but_no_barrier_eV": {"r²SCAN": -0.42, "HSE06": -0.29, "DD-PBE0": -0.59, "HISS": -0.6, "HSE06, relaxed": -0.37}}, "−2": {"away_Å": 5.2, "over_this_start,_with_that_move_but_no_barrier_eV": {"r²SCAN": -1.02, "HSE06": -1.36, "DD-PBE0": -1.98, "HISS": -2.21, "HSE06, relaxed": -1.4}}}, "search": "36 relaxations at neighbouring places, 16 NEBs and 17 saddles, some of which may be the same", "hops": [{"hop": "the O–O bond passes to another pair of O", "saddles_on_the_way": 1, "film's_change": {"furthest_move": "O by 1.37 Å", "move_over_0.5_Å": "1 O", "bonds_broken": "1 Zn–O"}, "saddle": {"its_unstable_mode_moves_most": "O", "bonds": ["O–O at 1.801 Å"], "its_anions": [{"atom": "O", "its_metals_(and_how_many_O_each_has)": "Zn at 2.01 Å (4 O), Zn at 2.03 Å (4 O), Zn at 2.23 Å (4 O), In at 2.38 Å (6 O)", "Bader_charge_e": -0.93}, {"atom": "O", "its_metals_(and_how_many_O_each_has)": "Zn at 1.88 Å (4 O), In at 2.31 Å (6 O)", "Bader_charge_e": -0.68}], "moving_O's_metals": "Zn at 1.88 Å (4 O), In at 2.31 Å (6 O)", "atoms_within_3.5_Å_of_the_moving_O_xyz": "O 0.00 0.00 0.00; O 0.16 1.60 -0.81; Zn -1.48 1.01 0.59; O -0.43 -1.92 0.74; In 1.60 -0.18 1.65; In 1.92 0.37 -1.83; O 1.07 -1.64 -1.88; O 2.67 0.80 0.10; Zn -0.87 -1.54 -2.23; Zn 1.53 2.46 0.38; O -2.79 -0.24 1.07; Zn -1.41 2.08 -1.99; In 1.21 -2.97 -0.19; O 1.28 1.88 2.33; O -1.72 0.34 -2.83; Zn -2.41 -2.28 0.67; O 0.52 -0.74 3.34; Zn -0.44 -2.25 2.61; O 2.42 -2.15 1.30", "imaginary_wavenumber_cm⁻¹": 280}, "end": {"it_is": "a peroxide ion", "bonds": ["O–O at 1.519 Å"], "its_anions": [{"atom": "O", "its_metals_(and_how_many_O_each_has)": "Zn at 2.01 Å (4 O), Zn at 2.02 Å (4 O), In at 2.49 Å (7 O)", "Bader_charge_e": -0.74}, {"atom": "O", "its_metals_(and_how_many_O_each_has)": "Zn at 1.85 Å (3 O), In at 2.55 Å (7 O), In at 2.60 Å (7 O)", "Bader_charge_e": -0.7}]}, "end_over_the_start_eV": {"r²SCAN": 0.92, "HSE06": 1.01, "DD-PBE0": 1.01, "HISS": 1.06}, "barrier_eV": {"r²SCAN": 1.16, "HSE06": 1.56, "DD-PBE0": 1.57, "HISS": 1.88, "HSE06, relaxed": 1.57}, "barrier's_range_across_methods": {"eV": 0.72, "percent_of_their_mean": 46}, "zero-point_change_eV": -0.05, "rates": {"100 °C": {"prefactor_THz": 69.0, "log10_of_the_rate_per_second": {"r²SCAN": -1.8, "HSE06": -7.2, "DD-PBE0": -7.4, "HISS": -11.5, "HSE06, relaxed": -7.4}, "range_in_decades": 9.7}, "250 °C": {"prefactor_THz": 58.0, "log10_of_the_rate_per_second": {"r²SCAN": 2.6, "HSE06": -1.2, "DD-PBE0": -1.4, "HISS": -4.3, "HSE06, relaxed": -1.4}, "range_in_decades": 6.9}, "400 °C": {"prefactor_THz": 55.0, "log10_of_the_rate_per_second": {"r²SCAN": 5.1, "HSE06": 2.1, "DD-PBE0": 2.0, "HISS": -0.3, "HSE06, relaxed": 2.0}, "range_in_decades": 5.4}}, "notes": ["At the end, relaxing in HSE06 led to another structure, with a move of 1.0 Å, so that has no value."]}], "barriers_of_the_other_hops_that_were_found,_in_r²SCAN_at_the_lower_cutoff_eV": [1.45, 1.56, 1.69, 1.69, 2.01, 2.31], "notes": ["In r²SCAN, HSE06, DD-PBE0, HISS and relaxed HSE06, another charge's lowest form lies under the top of every hop that was found, so it may sooner change its charge in a film that has free electrons. Doing so in place may take more."]}], "note_on_the_runs": "A run of rough relaxations has up to four, with the time of all and the steps of the longest.", "run_times": ["rough r²SCAN relaxations of a search, in our DFT code, 15 runs (154 atoms): 162 to 1,914 s each on 4 vCPUs (AMD EPYC, Intel Xeon).", "rough r²SCAN bands, with their saddles and descents, in our DFT code, 39 runs (154 atoms): 132 to 2,100 s each on 4 vCPUs (AMD EPYC, Intel Xeon).", "r²SCAN saddle search and single point, in our DFT code, 3 runs (154 atoms): 207 to 258 s each on 8 vCPUs (AMD EPYC).", "single points in HSE06, DD-PBE0, HISS, with the search for lower states, in our DFT code, 6 runs (154 atoms): 34 to 45 s each on one H100.", "HSE06 saddle search and single point, in our DFT code, 3 runs (154 atoms): 26 to 28 s each on one H100.", "r²SCAN relaxation and single point, in our DFT code, 3 runs (154 atoms): 179 to 340 s each on 8 vCPUs (AMD EPYC, Intel Xeon).", "HSE06 relaxation and single point, in our DFT code, 3 runs (154 atoms): 18 to 28 s each on one H100.", "the whole cell's rough r²SCAN force constants, by finite differences, in our DFT code, 5 runs (154 atoms): 148 to 162 s each on one H100."]}